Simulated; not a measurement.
{"formula": "CaAu(SeO3)2", "space_group": "C2/c", "property": "band gap", "method": {"name": "HSE06, without phonons or spin–orbit coupling, but for the values that name the coupling", "program": "dft", "known_error": "We have no test on such magnets, and in our tests on 44 magnetic insulators of 3d metals HSE06 missed the measured gap by 0.7 eV on average."}, "notes": ["Whether the gap is direct is judged in the zone of the magnetic cell, which is twice as large as the crystal's primitive cell and folds its bands.", "That is with the moments along c, and is only an estimate, since a magnet's band edges may be other states in the two methods.", "The remaining notes are on the crystal's structure and ground state.", "r²SCAN can choose the wrong magnetic order, or give one to a crystal that really has none."], "structure": {"cell": {"a": 7.767, "b": 5.279, "c": 14.977, "beta": 87.44}, "sites": [["Ca", "4e", 0, 0.0725, 0.25], ["Au", "4a", 0, 0, 0], ["Se", "8f", 0.134, 0.5024, 0.3916], ["O", "8f", 0.042, 0.2987, 0.0977], ["O", "8f", 0.0313, 0.2101, 0.878], ["O", "8f", 0.2007, 0.4333, 0.2873]], "relaxed_in": "r²SCAN", "starting_structure": "a guess, made by putting other elements into a known structure and scaling its cell"}, "values": {"band_gap_eV": 2.33, "gap_type": "indirect, but nearly direct", "least_direct_gap_eV": 2.36, "band_gap_with_spin_orbit_eV": 2.29, "sizes_of_the_largest_moments_within_atomic_spheres_μB": {"Au": 0.51, "O": 0.11}}, "ground_state": {"method": "r²SCAN", "program": "dft", "energy_above_hull_meV_per_atom": 88, "band_gap_eV": 1.07, "band_gap_with_spin_orbit_eV": 1.03, "magnetic_order": "antiferromagnetic"}, "notes_on_the_results": {"notes": ["The gap with spin–orbit coupling is HSE06's, less the 0.04 eV that the coupling takes from the gap in r²SCAN on this structure."]}, "run_times": {"this_property": ["HSE06 single point with band energies (40 atoms, 18 k-points, bands at 8 k-points, spin-polarised): 99 s on 32 vCPUs (AMD EPYC)."]}}